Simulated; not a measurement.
{"subject": "a clean grain boundary", "material": "ZrN (rock salt)", "boundary": "Σ43 (335)[1-10] symmetric tilt boundary", "method": "Plane-wave PAW DFT in our DFT code, at 0 K, without vibrations or spin–orbit coupling. The cell is a periodic bicrystal of 68 atoms, with two equivalent boundaries about 12 Å apart. r²SCAN relaxed its atoms (to 0.01 eV/Å, from a shaken start in place of the program's test for saddles) and its third vector, with the other two held at r²SCAN's bulk lattice. The boundary's energy is the bicrystal's excess over the perfect crystal, on the same k-points in the plane. The work of separation is the energy to part one boundary into two faces in the same repeat, so it has no plastic work and no larger reconstruction. The faces are as the cut leaves them, and may keep part of the boundary. r²SCAN relaxed the faces on a coarser mesh, and their energy is on the bicrystal's. The values in PBEsol and RPBE are single points on r²SCAN's structures, scaled evenly to each method's own bulk volume. The bicrystal's mesh has 96 k-points, a Gaussian smearing of 0.15 eV is extrapolated to none, and the smooth cutoff's middle is 510 eV in r²SCAN, 480 eV in PBEsol and 480 eV in RPBE. The search for lower electronic states was on for these energies.", "search": "Potentials only proposed the structures. 598 trials, many with annealing, varied the grains' slide and the boundary's number of atoms, in repeats of up to 2 coincidence cells, at the crystal's own composition. Most ran on the learned potential NEP89, and the learned potential PET-MAD ranked the best. The first two searches, which were independent, ended on the same energy. r²SCAN relaxed 4 candidates, and this is the lowest that ended soundly, or the simplest within 0.003 J/m² plus 0.7% of it. The cut is the weakest that the potential found among 53 flat and wavy ones, with the two weakest compared in r²SCAN.", "lab_check": "Our energies of conducting compounds' boundaries have no lab check, as we found no usable measurement.", "our_tests": "These are of samples from all our crystals. Of 62 boundaries searched again, about three times as long and from other seeds, 4 fell by 3 to 5% in energy and no other by over 1%. In 30, grains 1.7 times as thick changed the energy by 1.3% on average (at most 6.5%), and the excess volume by 0.03 Å (10% of its mean). Relaxing 13 again, with no symmetry and the program's own tolerances and test for saddles, left 12 within 0.5%, while one grain of the other transformed. On six, VASP's r²SCAN was within 3% of our DFT code's in the work of separation, and in the energy within 4%, or 0.003 J/m² for a twin of 0.02.", "doubts": ["Its work of separation is an upper bound, as a larger repeat or a further search may find a weaker cut."], "geometry": {"relation": "The upper grain is the lower one turned by 180° about the boundary's normal.", "disorientation_deg": 60.8, "lower_grain's_directions": {"x": "[1-10]", "y": "[55-6]"}, "r²SCAN_lattice_constants_A": [4.586, 4.586, 4.586], "in_series": ["symmetric tilt about [1-10], at 80.6° (the tilt angle, which is 0° on (001))"]}, "boundary_energy_J_m2": {"r²SCAN": 2.296, "PBEsol": 2.496, "RPBE": 2.126}, "work_of_separation_J_m2": {"r²SCAN": 2.89, "PBEsol": 3.37, "RPBE": 2.28}, "agreement": "The methods agree on the sign of the boundary's energy, and span 16% of r²SCAN's value. The methods agree on the sign of the work of separation, and span 38% of r²SCAN's value.", "r²SCAN_plain_faces": {"about": "r²SCAN relaxed the perfect crystal's slab, 14 Å thick or more and in its smallest repeat, at the flat cut on this plane that the potential found weakest. Where the grains' planes differ, it's the mean of their two slabs. The work to those faces is the work of that cleaving less the boundary's energy.", "work_of_cleaving_the_perfect_crystal_J_m2": 5.27, "work_of_separation_to_those_faces_J_m2": 2.98}, "r²SCAN_form": {"about": "A bond joins unlike atoms within 2.87 Å, so any between like atoms go uncounted. An atom is disturbed if its nearest shells, of twelve or more atoms, lie, as a root mean square, over a tenth of the shortest bond from their places in either grain. A hole's radius is the distance from its middle to the nearest nucleus. Counts are for one boundary.", "excess_volume_A3_per_A2": 0.41, "repeat_in_coincidence_cells": 1, "repeat's_area_A2": 34.5, "the_boundary's_plane_is": "a mirror", "disturbed_atoms_per_nm2": 37.7, "net_bonds_missing_per_nm2": 5.8, "bonds_cut_in_separation_per_nm2": 26.1, "shortest_distances_A": {"bicrystal": {"N–N": 2.48, "N–Zr": 2.11, "Zr–Zr": 2.79}, "bulk": {"N–N": 3.24, "N–Zr": 2.29, "Zr–Zr": 3.24}}, "roomiest_hole's_radius_A": {"bicrystal": 2.09, "bulk": 1.99}}, "r²SCAN_sites": {"about": "The 12 most disturbed of the boundary's unlike sites, and then the bulk's.", "columns": ["element", "height_over_the_boundary_A", "in_each_repeat", "bonds", "shortest_bond_A", "mean_bond_A", "voronoi_volume_A3"], "rows": [["N", 0.0, 1, 6, 2.4, 2.43, 14.9], ["Zr", 0.0, 1, 6, 2.27, 2.29, 12.4], ["Zr", 0.0, 1, 6, 2.44, 2.55, 16.6], ["N", 1.24, 2, 5, 2.11, 2.22, 12.0], ["Zr", 1.39, 2, 5, 2.23, 2.3, 13.8], ["N", 1.51, 2, 6, 2.27, 2.35, 12.9], ["Zr", 1.91, 2, 6, 2.18, 2.3, 12.2], ["N", 2.26, 2, 6, 2.23, 2.35, 12.8], ["Zr", 2.67, 2, 6, 2.11, 2.28, 11.8], ["Zr", 3.27, 2, 6, 2.24, 2.29, 12.0], ["N", 3.02, 2, 6, 2.23, 2.27, 11.7], ["N", 3.72, 2, 6, 2.3, 2.32, 12.3], ["Zr", "bulk", null, 6, 2.29, 2.29, 12.1], ["N", "bulk", null, 6, 2.29, 2.29, 12.1]]}, "r²SCAN_other_forms": [{"repeat_in_coincidence_cells": 1, "boundary_energy_J_m2": 2.325, "excess_volume_A3_per_A2": 0.73}, {"repeat_in_coincidence_cells": 1, "boundary_energy_J_m2": 2.373, "excess_volume_A3_per_A2": 0.72}], "r²SCAN_structure": {"about": "The relaxed bicrystal, in Cartesian Å. One boundary lies at z = 12.30, and the other at about 0.", "cell": [[3.243, 0.0, 0.0], [-1.621, 10.632, 0.0], [0.0, 0.0, 24.597]], "atoms": ["N 0.00 7.36 0.00", "Zr 1.62 0.70 0.00", "Zr 0.00 3.41 0.00", "N 1.62 4.48 1.24", "Zr 1.62 8.45 1.39", "N 0.00 1.72 1.51", "Zr 0.00 5.77 1.91", "N 0.00 9.71 2.26", "Zr 1.62 2.93 2.67", "N 1.62 6.92 3.02", "Zr 0.00 0.24 3.27", "N 0.00 4.20 3.72", "Zr 0.00 8.17 4.07", "N 1.62 1.47 4.40", "Zr 1.62 5.46 4.74", "N 1.62 9.42 5.09", "Zr 0.00 2.70 5.47", "N 0.00 6.67 5.83", "Zr 1.62 0.00 6.15", "N 1.62 3.96 6.47", "Zr 1.62 7.93 6.83", "N 0.00 1.21 7.21", "Zr 0.00 5.17 7.55", "N 0.00 9.17 7.90", "Zr 1.62 2.47 8.23", "N 1.62 6.44 8.58", "Zr 1.62 10.39 9.03", "N 0.00 3.71 9.28", "Zr 0.00 7.70 9.63", "N 1.62 0.92 10.04", "Zr 1.62 4.86 10.38", "N 1.62 8.91 10.79", "Zr 0.00 2.18 10.90", "N 0.00 6.16 11.06", "N 1.62 3.27 12.30", "Zr 0.00 9.93 12.30", "Zr 1.62 7.22 12.30", "N 0.00 6.16 13.54", "Zr 0.00 2.18 13.69", "N 1.62 8.91 13.81", "Zr 1.62 4.86 14.21", "N 1.62 0.92 14.56", "Zr 0.00 7.70 14.97", "N 0.00 3.71 15.32", "Zr 1.62 10.39 15.57", "N 1.62 6.44 16.02", "Zr 1.62 2.47 16.37", "N 0.00 9.17 16.69", "Zr 0.00 5.17 17.04", "N 0.00 1.21 17.38", "Zr 1.62 7.93 17.77", "N 1.62 3.96 18.12", "Zr 1.62 0.00 18.45", "N 0.00 6.67 18.77", "Zr 0.00 2.70 19.13", "N 1.62 9.42 19.51", "Zr 1.62 5.46 19.85", "N 1.62 1.47 20.20", "Zr 0.00 8.17 20.53", "N 0.00 4.20 20.87", "Zr 0.00 0.24 21.33", "N 1.62 6.92 21.58", "Zr 1.62 2.93 21.92", "N 0.00 9.71 22.34", "Zr 0.00 5.77 22.68", "N 0.00 1.72 23.09", "Zr 1.62 8.45 23.20", "N 1.62 4.48 23.36"]}, "notes_on_the_results": {"doubts": ["In r²SCAN, PBEsol and RPBE the cleaved cell is spin-polarised."]}, "run_times": ["search for the boundary's low forms, on the learned potential NEP89 (in LAMMPS) and the learned potential PET-MAD, 2 runs: 315 to 355 s each on 16 vCPUs (Intel Xeon).", "r²SCAN relaxation of the bulk, in our DFT code (2 atoms): 17 s on 16 vCPUs (AMD EPYC).", "r²SCAN relaxation of one form of the boundary, with single points of it and of the perfect crystal, in our DFT code, 3 runs (68 atoms): 289 to 547 s each on 16 vCPUs (AMD EPYC, Intel Xeon).", "r²SCAN relaxation of one form of the boundary, with single points of it and of the perfect crystal, in our DFT code (136 atoms): 542 s on 32 vCPUs (AMD EPYC 9755).", "r²SCAN single points of the bicrystal and the perfect crystal, in our DFT code, 3 runs (68 atoms): 36 to 49 s each on one H100.", "search for the weakest cut, on the learned potential PET-MAD (68 atoms): 104 s on 16 vCPUs (AMD EPYC).", "r²SCAN relaxation and single point of the cleaved cell, in our DFT code, 3 runs (42 to 68 atoms): 70 to 209 s each on one H100.", "PBEsol relaxation of the bulk, in our DFT code (2 atoms): 16 s on 16 vCPUs (AMD EPYC).", "PBEsol single points of the bicrystal and the perfect crystal, in our DFT code (68 atoms): 24 s on one H100.", "PBEsol single point of the cleaved cell, in our DFT code (68 atoms): 37 s on one H100.", "RPBE relaxation of the bulk, in our DFT code (2 atoms): 15 s on 16 vCPUs (AMD EPYC).", "RPBE single points of the bicrystal and the perfect crystal, in our DFT code (68 atoms): 22 s on one H100.", "RPBE single point of the cleaved cell, in our DFT code (68 atoms): 40 s on one H100.", "search for the perfect crystal's weakest flat cut, on the learned potential PET-MAD (42 atoms): 39 s on 8 vCPUs (AMD EPYC)."]}